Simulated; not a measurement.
{"formula": "Cs5As2At", "space_group": "I4/mcm", "property": "orbital make-up of the electronic states", "method": {"name": "r²SCAN+rVV10, with Löwdin's projections of the states", "program": "our DFT code", "known_error": "In our tests on 61 crystals, our DFT code and VASP agreed within 0.05 eV on a centre and 1 point on a share nine times in ten, but another choice of orbitals often changes a share by 10 to 60% of itself, and typically moves a centre by 0.1 eV, or by 0.3 for an early metal's d and 0.7 for a metal's p."}, "notes": ["Our DFT code projects the states on free atoms' orbitals, made orthogonal by Löwdin's method, and our own script averages over energy, so counts and shares are approximate.", "A shell's centre is the mean energy of the middle 80% of its filled states, over all its element's atoms, and its marks are the means around their 10% and 90% points. Its count includes its share of the bonds, so a formally empty shell has one too.", "Energies are from the valence-band top, and states are counted down to −17 eV. A shell may have gaps between its marks, so its centre is a mean and needn't be a level. Weight in a distant band can pull a mark far out, and the centre too.", "The shares of the highest filled and the lowest empty state are means over any states that are degenerate with them. Those within 0.3 eV can differ, since a flatter band nearby can outweigh that state.", "The empty d shell of Cs isn't projected on, so the other atoms' shares take in part of that weight.", "These states are calculated without spin–orbit coupling, which would split At 6p and Cs 5p.", "The remaining notes are on the crystal's structure and ground state.", "Nearly all the compounds of At from which the hull is built are copies of like elements' compounds, so a missing competing phase is likelier than usual.", "Spin–orbit coupling, left out unless a result names it, is strong in At. In our r²SCAN tests it raised four astatides' formation energies by 0.2 eV per At atom, lowered KAtF₄'s by as much, and narrowed the astatides' gaps by up to 0.9 eV."], "caution": "Some of these results are doubtful; see the notes after them.", "structure": {"cell": {"a": 9.483, "c": 16.713}, "sites": [["Cs", "4c", 0, 0, 0], ["Cs", "16l", 0.1818, 0.6818, 0.1326], ["As", "8h", 0.404, 0.904, 0], ["At", "4a", 0, 0, 0.25]], "relaxed_in": "r²SCAN+rVV10", "starting_structure": "a guess, made by putting other elements into another crystal's structure, with its cell estimated from like compounds, by learned potentials and a fit to DFT's volumes"}, "values": {"filled_shells": {"Cs 5p": {"electrons_per_atom": 6.0, "centre_eV": -10.29, "lower_mark_eV": -10.9, "upper_mark_eV": -9.9}, "As 4s": {"electrons_per_atom": 1.8, "centre_eV": -9.39, "lower_mark_eV": -11.5, "upper_mark_eV": -8.2}, "As 4p": {"electrons_per_atom": 4.4, "centre_eV": -1.23, "lower_mark_eV": -3.6, "upper_mark_eV": -0.2}, "At 6p": {"electrons_per_atom": 5.7, "centre_eV": -4.26, "lower_mark_eV": -4.4, "upper_mark_eV": -4.2}}, "shares_within_0.3_eV_of_the_valence_band_top_percent": {"As 4p": 83, "the rest": 17}, "shares_within_0.3_eV_of_the_conduction_band_bottom_percent": {"As 4s": 8, "As 4p": 8, "At 6p": 1, "the rest": 83}, "shares_of_the_highest_filled_state_percent": {"As 4p": 90, "the rest": 10}, "shares_of_the_lowest_empty_state_percent": {"As 4s": 11, "As 4p": 5, "the rest": 85}}, "ground_state": {"method": "r²SCAN+rVV10", "program": "our DFT code", "energy_above_hull_meV_per_atom": 6, "magnetic_order": "none"}, "notes_on_the_results": {"notes": ["The highest energy at which Cs 5p holds most of the states is −9.34 eV, and the next band begins 1.05 eV above that.", "The rest of the states lies in shells that aren't named, such as most elements' outer s, or in no orbital, as between the atoms. At the conduction-band bottom it is so large that the named shells are a poor description. Most metals' empty p shells aren't projected on, so their neighbours' counts and shares take in part of that weight.", "The remaining notes are on the crystal's structure and ground state.", "In r²SCAN+rVV10, a gap as narrow as this crystal's is often half the real one, or less."]}, "run_times": {"this_property": ["Our DFT code, r²SCAN+rVV10 single point with density of states (16 atoms, 4×4×4 k-mesh, 7×7×7 k-mesh for the density of states): 54 s on 16 vCPUs (Intel Xeon)."]}}